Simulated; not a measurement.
{"series": "Ideal strengths of C40 MoSi2", "what_changes": "the load", "about": "These values are gathered from the members' own records, and the series may have further members that aren't given here. A pair of members is compared in the methods that have both. The methods disagree on it if two put it in opposite orders, each by more than any stated margin, and it's otherwise too close to tell if one is within that margin. Signs are counted likewise. A percentage is null where the mean size is within the margin. Agreement between methods doesn't show that they're right.", "quantities": [{"quantity": "the peak stress, in GPa", "methods_and_checks": [{"for": ["tension along [0 0 0 1]", "tension along [1 0 -1 0]", "tension along [2 -1 -1 0]"], "about": "The ideal strength is the first peak of the true stress against the engineering strain, along a path that keeps the cell's periodicity and the symmetry that the load leaves. It is an upper bound for a crystal with no defects, and real ones usually fail far below it. Each functional followed its own path in VASP 6.6.1 (a patched build). On the cases calculated so far, the main method missed its check against published measurements, most of them taken from abstracts or at second hand: the limit in tension should be at least the strength of the best whiskers, nanowires and sheets, and was 2.4 times that at the median of 31 axes. But it was over 10% below in 5, mostly fcc metals along [1 1 0], whose measurements are themselves doubtful. Over all, the order was right in 84% of the pairs whose measurements differ by over 30%."}, {"for": ["shear on (0 0 0 1) along [-1 2 -1 0]", "shear on (0 0 0 1) along [0 1 -1 0]", "shear on (1 1 -2 1) along [1 -1 0 0]"], "about": "The ideal strength is the first peak of the true stress against the engineering strain, along a path that keeps the cell's periodicity and the symmetry that the load leaves. It is an upper bound for a crystal with no defects, and real ones usually fail far below it. Each functional followed its own path in VASP 6.6.1 (a patched build). On the cases calculated so far, the main method missed its check against published measurements, most of them taken from abstracts or at second hand: a crystal's lowest limit in shear differed from the stress at an indenter's first pop-in by 38% (1.9 GPa) at the median of 22 crystals, and was the higher in 12, and the order was right in 83% of the pairs whose measurements differ by over 30%."}], "members": [{"member": "tension along [0 0 0 1]", "note": "In r²SCAN the path becomes unstable at about 14.9% strain and 31.0 GPa, which is 85% of its highest stress, by a soft phonon at Γ. Beyond that the crystal would leave this path. It may fail there, or turn into a less symmetric form that carries more, which wasn't followed. This crystal was treated as a metal, though r²SCAN gives it a gap of about 0.2 eV, so no hybrid was run.", "r2SCAN": 36.5, "PBEsol": 37.9, "RPBE": 33.4}, {"member": "tension along [1 0 -1 0]", "note": "This crystal was treated as a metal, though r²SCAN gives it a gap of about 0.2 eV, so no hybrid was run.", "r2SCAN": 25.7, "PBEsol": 25.1, "RPBE": 22.4}, {"member": "tension along [2 -1 -1 0]", "note": "This crystal was treated as a metal, though r²SCAN gives it a gap of about 0.2 eV, so no hybrid was run.", "r2SCAN": 32.0, "PBEsol": 31.3, "RPBE": 27.8}, {"member": "shear on (0 0 0 1) along [-1 2 -1 0]", "note": "This crystal was treated as a metal, though r²SCAN gives it a gap of about 0.2 eV, so no hybrid was run.", "r2SCAN": 26.8, "PBEsol": 24.3, "RPBE": 23.2}, {"member": "shear on (0 0 0 1) along [0 1 -1 0]", "note": "This crystal was treated as a metal, though r²SCAN gives it a gap of about 0.2 eV, so no hybrid was run.", "r2SCAN": 27.4, "PBEsol": 25.1, "RPBE": 23.5}, {"member": "shear on (1 1 -2 1) along [1 -1 0 0]", "note": "This crystal was treated as a metal, though r²SCAN gives it a gap of about 0.2 eV, so no hybrid was run.", "r2SCAN": 24.4, "PBEsol": 23.5, "RPBE": 21.0}], "agreement": {"margin": 0.2, "all methods": {"on_each_member's_sign": {"agree": 6, "disagree": 0}, "on_each_pair's_order": {"agree": 13, "disagree": 1, "too_close_to_tell": 1}}, "PBEsol against r2SCAN": {"on_each_member's_sign": {"agree": 6, "disagree": 0}, "on_each_pair's_order": {"agree": 13, "disagree": 1, "too_close_to_tell": 1}, "mean_difference": -0.933, "mean_absolute_difference_as_percent_of_the_mean_size": 4.9, "mean_absolute_difference_in_changes_between_members_as_percent_of_their_mean_size": 31.0}, "RPBE against r2SCAN": {"on_each_member's_sign": {"agree": 6, "disagree": 0}, "on_each_pair's_order": {"agree": 15, "disagree": 0}, "mean_difference": -3.58, "mean_absolute_difference_as_percent_of_the_mean_size": 12.4, "mean_absolute_difference_in_changes_between_members_as_percent_of_their_mean_size": 9.4}}}, {"quantity": "the strain at the peak, in per cent", "methods_and_checks": [{"for": ["tension along [0 0 0 1]", "tension along [1 0 -1 0]", "tension along [2 -1 -1 0]"], "about": "The ideal strength is the first peak of the true stress against the engineering strain, along a path that keeps the cell's periodicity and the symmetry that the load leaves. It is an upper bound for a crystal with no defects, and real ones usually fail far below it. Each functional followed its own path in VASP 6.6.1 (a patched build). On the cases calculated so far, the main method missed its check against published measurements, most of them taken from abstracts or at second hand: the limit in tension should be at least the strength of the best whiskers, nanowires and sheets, and was 2.4 times that at the median of 31 axes. But it was over 10% below in 5, mostly fcc metals along [1 1 0], whose measurements are themselves doubtful. Over all, the order was right in 84% of the pairs whose measurements differ by over 30%."}, {"for": ["shear on (0 0 0 1) along [-1 2 -1 0]", "shear on (0 0 0 1) along [0 1 -1 0]", "shear on (1 1 -2 1) along [1 -1 0 0]"], "about": "The ideal strength is the first peak of the true stress against the engineering strain, along a path that keeps the cell's periodicity and the symmetry that the load leaves. It is an upper bound for a crystal with no defects, and real ones usually fail far below it. Each functional followed its own path in VASP 6.6.1 (a patched build). On the cases calculated so far, the main method missed its check against published measurements, most of them taken from abstracts or at second hand: a crystal's lowest limit in shear differed from the stress at an indenter's first pop-in by 38% (1.9 GPa) at the median of 22 crystals, and was the higher in 12, and the order was right in 83% of the pairs whose measurements differ by over 30%."}], "members": [{"member": "tension along [0 0 0 1]", "note": "In r²SCAN the path becomes unstable at about 14.9% strain and 31.0 GPa, which is 85% of its highest stress, by a soft phonon at Γ. Beyond that the crystal would leave this path. It may fail there, or turn into a less symmetric form that carries more, which wasn't followed. This crystal was treated as a metal, though r²SCAN gives it a gap of about 0.2 eV, so no hybrid was run.", "r2SCAN": 27.5, "PBEsol": 27.5, "RPBE": 27.5}, {"member": "tension along [1 0 -1 0]", "note": "This crystal was treated as a metal, though r²SCAN gives it a gap of about 0.2 eV, so no hybrid was run.", "r2SCAN": 13.9, "PBEsol": 14.0, "RPBE": 13.9}, {"member": "tension along [2 -1 -1 0]", "note": "This crystal was treated as a metal, though r²SCAN gives it a gap of about 0.2 eV, so no hybrid was run.", "r2SCAN": 17.5, "PBEsol": 17.5, "RPBE": 17.5}, {"member": "shear on (0 0 0 1) along [-1 2 -1 0]", "note": "This crystal was treated as a metal, though r²SCAN gives it a gap of about 0.2 eV, so no hybrid was run.", "r2SCAN": 21.0, "PBEsol": 19.2, "RPBE": 20.1}, {"member": "shear on (0 0 0 1) along [0 1 -1 0]", "note": "This crystal was treated as a metal, though r²SCAN gives it a gap of about 0.2 eV, so no hybrid was run.", "r2SCAN": 22.3, "PBEsol": 21.0, "RPBE": 21.0}, {"member": "shear on (1 1 -2 1) along [1 -1 0 0]", "note": "This crystal was treated as a metal, though r²SCAN gives it a gap of about 0.2 eV, so no hybrid was run.", "r2SCAN": 21.0, "PBEsol": 21.0, "RPBE": 19.6}], "agreement": {"margin": 2.0, "all methods": {"on_each_member's_sign": {"agree": 6, "disagree": 0}, "on_each_pair's_order": {"agree": 11, "disagree": 0, "too_close_to_tell": 4}}, "PBEsol against r2SCAN": {"on_each_member's_sign": {"agree": 6, "disagree": 0}, "on_each_pair's_order": {"agree": 11, "disagree": 0, "too_close_to_tell": 4}, "mean_difference": -0.5, "mean_absolute_difference_as_percent_of_the_mean_size": 2.6, "mean_absolute_difference_in_changes_between_members_as_percent_of_their_mean_size": 16.3}, "RPBE against r2SCAN": {"on_each_member's_sign": {"agree": 6, "disagree": 0}, "on_each_pair's_order": {"agree": 12, "disagree": 0, "too_close_to_tell": 3}, "mean_difference": -0.6, "mean_absolute_difference_as_percent_of_the_mean_size": 2.9, "mean_absolute_difference_in_changes_between_members_as_percent_of_their_mean_size": 14.3}}}]}